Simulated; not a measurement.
{"formula": "Y11Mg9Pd4", "space_group": "Cmmm", "property": "orbital make-up of the electronic states", "method": {"name": "r²SCAN, with Löwdin's projections of the states", "program": "our DFT code", "known_error": "In our tests on 61 crystals, our DFT code and VASP agreed within 0.05 eV on a centre and 1 point on a share nine times in ten, but another choice of orbitals often changes a share by 10 to 60% of itself, and typically moves a centre by 0.1 eV, or by 0.3 for an early metal's d and 0.7 for a metal's p."}, "notes": ["Our DFT code projects the states on free atoms' orbitals, made orthogonal by Löwdin's method, and our own script averages over energy, so counts and shares are approximate.", "A shell's centre is the mean energy of the middle 80% of its filled states, over all its element's atoms, and its marks are the means around their 10% and 90% points. Its count includes its share of the bonds, so a formally empty shell has one too.", "Energies are from the Fermi level, and states are counted down to −12 eV, or −17 for Y 4d. A shell may have gaps between its marks, so its centre is a mean and needn't be a level. Weight in a distant band can pull a mark far out, and the centre too.", "Densities of states are of both spins, and are converged to about 5%, except beside narrow peaks and in dips. Those at the Fermi level are averaged over about 0.1 eV, so beside a steep edge they take in its tail.", "The rest of the states lies in shells that aren't named, such as most elements' outer s, or in no orbital, as between the atoms. Most metals' empty p shells aren't projected on, so their neighbours' counts and shares take in part of that weight.", "The d shell of Y is wide enough to take in part of the neighbours' states, so its weight in the filled states and at the Fermi level can be too high."], "caution": "The crystal's structure or ground state is in some doubt; see the notes after the results.", "values": {"filled_shells": {"Y 4d": {"electrons_per_atom": 2.3, "centre_eV": -1.43, "lower_mark_eV": -3.7, "upper_mark_eV": -0.2}, "Pd 4d": {"electrons_per_atom": 9.3, "centre_eV": -3.55, "lower_mark_eV": -4.0, "upper_mark_eV": -2.8}}, "states_at_the_fermi_level_per_eV_per_atom": 0.88, "mean_states_per_eV_per_atom_in_ranges_from_the_fermi_level": {"−1.5 to 0 eV": 0.65, "−0.3 to 0 eV": 0.8, "0 to 0.3 eV": 0.83, "0 to 1.5 eV": 0.74}, "shares_at_the_fermi_level_percent": {"Y 4d": 69, "Pd 4d": 2, "the rest": 29}, "states_at_the_fermi_level_per_eV_per_atom_of_its_element": {"Y 4d": 1.33, "Pd 4d": 0.089}}, "structure": {"cell": {"a": 14.793, "b": 22.47, "c": 3.675}, "sites": [["Y", "2a", 0, 0, 0], ["Y", "4g", 0.3083, 0, 0], ["Y", "4i", 0, 0.1573, 0], ["Y", "4i", 0, 0.3715, 0], ["Y", "8p", 0.246, 0.1692, 0], ["Mg", "2c", 0.5, 0, 0.5], ["Mg", "8q", 0.1057, 0.2606, 0.5], ["Mg", "8q", 0.1459, 0.0711, 0.5], ["Pd", "8q", 0.1491, 0.4, 0.5]], "relaxed_in": "r²SCAN", "starting_structure": "a guess, made by putting other elements into another crystal's structure, and relaxing or resizing it with learned potentials"}, "ground_state": {"method": "r²SCAN", "program": "our DFT code", "energy_above_hull_meV_per_atom": 0, "magnetic_order": "ferromagnetic", "kind_of_order_is_decided_in_this_method": false}, "notes_on_the_results": {"notes": ["Within 1.5 eV of the Fermi level the density of states, per eV and atom and averaged over about 0.1 eV, is highest (1.00) at +1.40 eV. Within 1.5 eV of the Fermi level it is lowest (0.36) at −1.45 eV.", "The remaining notes are on the crystal's structure and ground state.", "The magnetic order is undecided, since the lowest states are too close to rank with confidence. DFT often gives a metal weak moments that the real one lacks, so this one's may not be real."]}, "run_times": {"this_property": ["Our DFT code, r²SCAN single point with density of states (24 atoms, 90 k-points, 648-point k-mesh for the density of states, spin-polarised): 3.0 min on 16 vCPUs (AMD EPYC)."]}}